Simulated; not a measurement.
{"formula": "AlTa4S8", "space_group": "P6_3/mmc", "property": "plasma frequency and Fermi velocity", "method": {"name": "r²SCAN", "program": "The DFT code and BoltzTraP2 26.3.1", "known_error": "In our tests on 28 metals, its plasma frequencies missed the measured ones by 13% in the median and were mostly too high, most of all in the magnets Fe and FeSn, at 1.7 and 2.6 times the measured."}, "notes": ["BoltzTraP2 interpolated the bands from 1764 irreducible k-points. The sums over the Fermi surface are at 300 K, without spin–orbit coupling. The plasma frequency is Drude's, unscreened. All electrons are taken to have one mean free path λ, which isn't calculated. Correlations that make electrons heavier are left out."], "caution": "The crystal's structure or ground state is in some doubt; see the notes after the results.", "structure": {"cell": {"a": 6.657, "c": 12.105}, "sites": [["Al", "2a", 0, 0, 0], ["Ta", "2b", 0, 0, 0.25], ["Ta", "6h", 0.4942, 0.9884, 0.25], ["S", "4f", "1/3", "2/3", 0.1195], ["S", "12k", 0.1675, 0.335, 0.6208]], "relaxed_in": "r²SCAN", "starting_structure": "a guess, made by putting other elements into another crystal's structure, and relaxing or resizing it with learned potentials"}, "values": {"plasma_frequency_eV": 2.55, "rms_fermi_velocity_1e5_m_per_s": 4.36, "resistivity_times_mean_free_path_1e-16_ohm_m2": 33.5, "lowest_plasma_frequency_eV": 1.93, "highest_plasma_frequency_eV": 2.81, "resistivity_times_mean_free_path_along_best_axis_1e-16_ohm_m2": 26.7, "resistivity_times_mean_free_path_along_worst_axis_1e-16_ohm_m2": 68.0}, "ground_state": {"method": "r²SCAN", "program": "dft", "energy_above_hull_meV_per_atom": 0, "magnetic_order": "none"}, "notes_on_the_results": {"notes": ["The plasma frequency is 2.81 eV in the ab plane and 1.93 along c, with a root mean square of 2.55. On their own k-mesh, these sums have 0.23 states per eV and atom at the Fermi level.", "The resistivity times λ is 26.7 × 10⁻¹⁶ Ω m² in the ab plane and 68.0 along c, with a harmonic mean of 33.5.", "The remaining notes are on the crystal's structure and ground state.", "Learned potentials relaxed some other structures of this formula and put them higher, and DFT didn't calculate them, so one may still be lower."]}, "run_times": {"this_property": ["r²SCAN single point with band energies, 12 runs (26 atoms, 144 k-points): from 11 s (bands at 24 k-points) to 78 s (bands at 640 k-points) on 16 vCPUs (AMD EPYC), summing to 9.4 min.", "BoltzTraP2, band interpolation and Boltzmann transport, 6 runs (26 atoms, 6 bands): from 2 s (24 irreducible k-points) to 25 s (1,764 irreducible k-points) on 4 vCPUs (Intel Xeon), summing to 40 s.", "Together these used 2.5 vCPU-hours."]}}